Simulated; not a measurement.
{"formula": "Ba2YBiO6", "space_group": "C2/m", "property": "band gap", "method": {"name": "HSE06, without phonons or spin–orbit coupling, but for the values that name the coupling", "program": "dft", "known_error": "In our tests on 150 semiconductors to which it gave 1 to 4 eV, HSE06 missed the measured gap by 0.3 eV on average, and was up to about 1 eV too narrow in ionic ones."}, "notes": ["The change that spin–orbit coupling makes to the gap is from HSE06 made self-consistent with it.", "Coordinates of k are in the reciprocal axes of the conventional cell."], "structure": {"cell": {"a": 10.509, "b": 6.069, "c": 6.102, "beta": 125.39}, "sites": [["Ba", "4i", 0.2494, 0, 0.7468], ["Y", "2a", 0, 0, 0], ["Bi", "2d", 0, 0.5, 0.5], ["O", "4i", 0.2578, 0, 0.2054], ["O", "8j", 0.0277, 0.2566, 0.286]], "relaxed_in": "r²SCAN", "starting_structure": "a guess, made by putting other elements into another crystal's structure, and relaxing or resizing it with learned potentials"}, "values": {"band_gap_eV": 3.74, "gap_type": "direct", "valence_top_at": "zone-boundary point k = (1, 0, 0)", "conduction_bottom_at": "zone-boundary point k = (1, 0, 0)", "least_direct_gap_eV": 3.74, "band_gap_with_spin_orbit_eV": 3.79, "least_direct_gap_with_spin_orbit_eV": 3.79}, "ground_state": {"method": "r²SCAN", "program": "dft", "energy_above_hull_meV_per_atom": 0, "band_gap_eV": 2.69, "band_gap_with_spin_orbit_eV": 2.73, "magnetic_order": "none"}, "notes_on_the_results": {"notes": ["The valence bands are as high at the zone-boundary point k = (0.5, 0.5, −0.5), to within 0.01 eV."]}, "run_times": {"this_property": ["HSE06 single point with band energies, 2 runs (10 atoms): 10 s (3×3×3 k-mesh, bands at 2 k-points) and 13 s (4×4×4 k-mesh, bands at 1 k-point) on 16 vCPUs (AMD EPYC).", "HSE06+SOC single point with band energies (10 atoms, 3×3×3 k-mesh, bands at 2 k-points): 48 s on 16 vCPUs (AMD EPYC).", "Together these used 19 vCPU-minutes."]}}